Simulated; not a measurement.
{"material": "amorphous Si₅₀Mg₃₁Ti₁₀Y₉ oxynitride with 32% N", "family": "silicate, aluminate and oxynitride glasses", "design": {"Al": 0, "Mg": 31, "Sr": 0, "La": 0, "Y": 9, "Sc": 0, "Ta": 0, "Ti": 10, "nitrogen": 32}, "nominal_atomic_percent": {"Si": 20.68, "Mg": 12.82, "Ti": 4.13, "Y": 3.72, "O": 39.88, "N": 18.77}, "method": "One small cell of this glass, which a learned potential quenched from the melt. r²SCAN in the DFT code relaxed the atoms without spin, in a cell whose volume the potential had set, and HSE06 was run on the result. A gap lies between a cell's highest filled and lowest empty levels at Γ, so tail and defect states count. The formation energy is from the elements' crystals and O₂ and N₂ molecules, with no correction. The quench is many orders of magnitude faster than any real melt's, and the glass has no hydrogen or pores, so a deposited film may be denser or lighter. This composition may crystallise, unmix or lose nitrogen when it is really melted.", "check_against_measurements": "None of these values has been checked against measurements.", "atoms_in_the_cell": {"Mg": 10, "N": 15, "O": 32, "Si": 17, "Ti": 3, "Y": 3}, "shows_crystalline_order": false, "formation_energy_ev_per_atom": -2.409, "r2scan_gap_ev": 2.176, "hse06_gap_ev": 3.309, "relaxation": {"converged": true, "steps": 7, "energy_change_ev": -0.174, "largest_force_left_ev_per_angstrom": 0.035}, "structure_from_the_learned_potential": {"cubic_cell_side_angstrom": 9.988, "positions_angstrom": {"Mg": [[0.202, 5.953, 3.178], [6.33, 8.2, 9.538], [0.64, 2.644, 9.111], [7.908, 3.677, 2.175], [3.605, 9.669, 3.089], [4.501, 3.285, 2.749], [2.627, 4.689, 0.778], [9.414, 8.693, 8.881], [3.515, 1.245, 0.525], [6.143, 2.172, 5.31]], "N": [[1.997, 6.625, 4.36], [3.514, 4.49, 5.998], [7.793, 1.692, 7.616], [4.628, 2.161, 7.125], [6.417, 3.894, 8.532], [0.977, 7.984, 6.525], [0.64, 1.819, 3.373], [9.419, 6.656, 8.489], [3.181, 9.69, 7.284], [7.244, 4.052, 5.993], [3.919, 5.304, 2.585], [1.907, 9.602, 4.345], [0.395, 0.626, 8.044], [6.405, 6.375, 4.578], [1.993, 1.924, 6.062]], "O": [[3.346, 6.898, 6.802], [8.673, 6.438, 5.848], [2.864, 9.513, 1.165], [5.712, 0.057, 5.768], [5.024, 0.82, 2.235], [9.687, 7.995, 3.936], [7.474, 9.847, 3.129], [5.646, 9.756, 8.425], [6.762, 2.428, 3.456], [8.561, 4.94, 3.608], [1.037, 4.42, 2.328], [5.233, 1.873, 9.741], [4.063, 4.288, 9.344], [6.134, 4.476, 1.708], [4.257, 2.41, 4.495], [6.059, 6.552, 8.602], [9.54, 0.824, 5.463], [4.252, 7.769, 3.133], [0.215, 2.19, 0.955], [6.227, 6.985, 1.153], [2.246, 7.866, 9.062], [1.006, 4.601, 9.629], [2.501, 1.864, 8.853], [9.128, 3.908, 8.184], [8.341, 9.108, 7.005], [7.817, 9.477, 9.839], [7.491, 1.619, 1.202], [2.054, 7.03, 1.651], [8.348, 5.034, 0.417], [0.361, 8.791, 0.675], [0.998, 5.383, 6.522], [2.794, 2.699, 1.681]], "Si": [[3.481, 2.804, 5.863], [1.099, 1.084, 4.786], [1.188, 2.82, 2.164], [9.941, 6.605, 6.911], [2.459, 8.156, 7.454], [9.039, 0.607, 7.013], [1.996, 0.99, 7.56], [2.446, 5.753, 5.864], [6.583, 1.103, 2.52], [7.743, 5.322, 4.956], [1.121, 8.187, 4.761], [3.047, 6.668, 2.969], [1.911, 8.34, 0.62], [9.542, 5.174, 9.253], [7.704, 3.415, 7.511], [4.889, 3.067, 8.662], [4.812, 0.342, 7.111]], "Ti": [[6.95, 1.009, 9.306], [5.598, 6.218, 2.751], [6.472, 5.303, 0.017]], "Y": [[7.566, 8.551, 5.002], [9.432, 0.314, 1.979], [5.394, 5.576, 6.783]]}}, "structure_relaxed_by_dft": {"cubic_cell_side_angstrom": 9.988, "positions_angstrom": {"Mg": [[0.211, 5.917, 3.276], [6.26, 8.19, 9.529], [0.642, 2.645, 9.119], [7.91, 3.655, 2.181], [3.631, 9.671, 3.107], [4.458, 3.279, 2.745], [2.628, 4.712, 0.768], [9.418, 8.682, 8.887], [3.496, 1.262, 0.528], [6.101, 2.167, 5.292]], "N": [[2.009, 6.642, 4.37], [3.531, 4.496, 5.968], [7.823, 1.659, 7.643], [4.617, 2.172, 7.121], [6.425, 3.867, 8.532], [0.966, 7.988, 6.519], [0.689, 1.853, 3.383], [9.443, 6.656, 8.494], [3.185, 9.698, 7.288], [7.223, 4.033, 5.99], [3.894, 5.297, 2.58], [1.914, 9.611, 4.334], [0.402, 0.609, 8.054], [6.413, 6.355, 4.581], [1.988, 1.928, 6.084]], "O": [[3.341, 6.908, 6.808], [8.693, 6.399, 5.85], [2.884, 9.52, 1.165], [5.699, 0.084, 5.744], [5.027, 0.843, 2.252], [9.694, 7.976, 3.958], [7.478, 9.847, 3.112], [5.648, 9.769, 8.401], [6.788, 2.418, 3.467], [8.56, 4.91, 3.614], [1.057, 4.462, 2.339], [5.209, 1.867, 9.741], [4.099, 4.306, 9.36], [6.133, 4.508, 1.76], [4.225, 2.397, 4.486], [6.081, 6.523, 8.605], [9.554, 0.793, 5.448], [4.253, 7.763, 3.12], [0.197, 2.238, 0.98], [6.162, 6.963, 1.124], [2.237, 7.886, 9.065], [0.991, 4.6, 9.639], [2.492, 1.88, 8.871], [9.139, 3.897, 8.149], [8.346, 9.092, 6.975], [7.763, 9.474, 9.794], [7.478, 1.637, 1.192], [2.07, 7.054, 1.65], [8.311, 4.993, 0.375], [0.366, 8.822, 0.689], [1.016, 5.377, 6.528], [2.787, 2.736, 1.652]], "Si": [[3.469, 2.81, 5.86], [1.115, 1.097, 4.797], [1.196, 2.864, 2.172], [9.957, 6.596, 6.914], [2.451, 8.167, 7.45], [9.067, 0.573, 7.0], [2.003, 1.004, 7.58], [2.46, 5.754, 5.872], [6.59, 1.112, 2.521], [7.743, 5.304, 4.957], [1.139, 8.199, 4.767], [3.039, 6.673, 2.973], [1.913, 8.362, 0.626], [9.535, 5.161, 9.227], [7.708, 3.392, 7.502], [4.886, 3.066, 8.672], [4.807, 0.355, 7.09]], "Ti": [[6.936, 1.01, 9.287], [5.575, 6.204, 2.721], [6.446, 5.27, 0.015]], "Y": [[7.597, 8.525, 4.98], [9.474, 0.369, 2.015], [5.419, 5.538, 6.79]]}}, "run_times": ["a learned potential's quench at 7 K/ps in LAMMPS, 4 melts to a run, 4 runs (399 to 401 atoms): 3,083 to 6,578 s each on 4 vCPUs (AMD EPYC).", "a learned potential's quench of 6 small cells in LAMMPS (80 atoms): 399 s on 4 vCPUs (AMD EPYC).", "r²SCAN relaxation, 6 runs (79 to 80 atoms): 25 to 108 s each on 16 vCPUs (Intel Xeon).", "r²SCAN single point, 6 runs (79 to 80 atoms): 6 to 28 s each on 16 vCPUs (Intel Xeon).", "HSE06 single point, 6 runs (79 to 80 atoms): 18 to 34 s each on 16 vCPUs (Intel Xeon)."]}